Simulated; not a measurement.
{"property": "local vibrational modes of a defect", "host": "germanium", "formula": "Ge", "defect": "a vacancy of Ge paired with an interstitial F", "symbol": "v_Ge–F_i", "charge": "0", "method": "Plane-wave PAW DFT in VASP 6.6.1, in the meta-GGA r²SCAN, was to relax the defect in a supercell, of 64 sites with a 2×2×2 k-mesh, and find its modes by finite displacements. The form and spin that it starts from were the lowest at this charge in HSE06, in a search of many sites, shapes and spins in our DFT code, on an earlier build, in which this charge is stable for some Fermi levels. That leaves out states whose carrier spreads into the host's bands. Such a search misses a lower form in about 4% of cases.", "no_result_in_r²SCAN_in_that_cell": "Its highest filled level and its lowest empty one nearly coincide. So it has no wavenumbers here, which doesn't show that the real defect lacks local modes.", "run_times": ["r²SCAN relaxation, force constants and local modes, in VASP, with no result: 5,712 s on 32 vCPUs (Intel Xeon)."]}